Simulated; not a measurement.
{"formula": "SrNb7O9", "space_group": "P4/mmm", "property": "plasma frequency and Fermi velocity", "method": {"name": "r²SCAN", "program": "The DFT code and BoltzTraP2 26.3.1", "known_error": "In our tests on 28 metals, its plasma frequencies missed the measured ones by 13% in the median and were mostly too high, most of all in the magnets Fe and FeSn, at 1.7 and 2.6 times the measured."}, "notes": ["BoltzTraP2 interpolated the bands from 243 irreducible k-points. The sums over the Fermi surface are at 300 K, without spin–orbit coupling. The plasma frequency is Drude's, unscreened. All electrons are taken to have one mean free path λ, which isn't calculated. Correlations that make electrons heavier are left out."], "structure": {"cell": {"a": 4.19, "c": 12.312}, "sites": [["Sr", "1a", 0, 0, 0], ["Nb", "1d", 0.5, 0.5, 0.5], ["Nb", "2h", 0.5, 0.5, 0.1658], ["Nb", "4i", 0, 0.5, 0.3266], ["O", "1c", 0.5, 0.5, 0], ["O", "2e", 0, 0.5, 0.5], ["O", "2g", 0, 0, 0.3329], ["O", "4i", 0, 0.5, 0.1557]], "relaxed_in": "r²SCAN", "starting_structure": "a guess, made by putting other elements into another crystal's structure, and relaxing or resizing it with learned potentials"}, "values": {"plasma_frequency_eV": 2.95, "rms_fermi_velocity_1e5_m_per_s": 4.3, "resistivity_times_mean_free_path_1e-16_ohm_m2": 26.3, "lowest_plasma_frequency_eV": 1.65, "highest_plasma_frequency_eV": 3.41, "resistivity_times_mean_free_path_along_best_axis_1e-16_ohm_m2": 20.0, "resistivity_times_mean_free_path_along_worst_axis_1e-16_ohm_m2": 69.6}, "ground_state": {"method": "r²SCAN", "program": "dft", "energy_above_hull_meV_per_atom": 0, "magnetic_order": "none"}, "notes_on_the_results": {"notes": ["The plasma frequency is 3.41 eV in the ab plane and 1.65 along c, with a root mean square of 2.95. On their own k-mesh, these sums have 0.23 states per eV and atom at the Fermi level.", "The resistivity times λ is 20.0 × 10⁻¹⁶ Ω m² in the ab plane and 69.6 along c, with a harmonic mean of 26.3."]}, "run_times": {"this_property": ["r²SCAN single point with band energies, 5 runs (17 atoms, 196 k-points): from 10 s (bands at 45 k-points) to 28 s (bands at 320 k-points) on 16 vCPUs (AMD EPYC), summing to 89 s.", "BoltzTraP2, band interpolation and Boltzmann transport, 3 runs (17 atoms, 6 bands): from 5 s (45 irreducible k-points) to 6 s (243 irreducible k-points) on 4 vCPUs (AMD EPYC), summing to 17 s.", "Together these used 25 vCPU-minutes."]}}